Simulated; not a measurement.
{"formula": "SnSiF6", "space_group": "C2/c", "property": "electric field gradients and quadrupole couplings", "method": {"name": "r²SCAN", "program": "dft", "known_error": "In our tests on 74 crystals, 83 quadrupole couplings of various elements lay typically 10% from the measured ones, and within 25% four times in five, though small ones can be far off."}, "notes": ["The gradients are for atoms at rest. Vzz is the tensor's principal value of largest size. A site's number counts its element's sites in the structure's order.", "Spin–orbit coupling is left out, which can move the gradients at and beside Sn. In our tests it moved some heavy elements' by next to nothing, and Bi's in Bi₂Se₃ by over half.", "The remaining notes are on the crystal's structure and ground state.", "The gap of a halide in r²SCAN is typically 25 to 35% too narrow, by our tests."], "structure": {"cell": {"a": 9.285, "b": 4.861, "c": 9.304, "beta": 103.39}, "sites": [["Sn", "4e", 0, 0.2367, 0.25], ["Si", "4c", 0.25, 0.25, 0], ["F", "8f", 0.0942, 0.3955, 0.8871], ["F", "8f", 0.1519, 0.0294, 0.5157], ["F", "8f", 0.2027, 0.3888, 0.1506]], "relaxed_in": "r²SCAN", "starting_structure": "a guess, made by putting other elements into another crystal's structure, and relaxing or resizing it with learned potentials"}, "values": {"sites": {"Sn": {"Vzz_1e21_V_per_m2": -8.46, "asymmetry": 0.17}, "Si": {"Vzz_1e21_V_per_m2": -2.71, "asymmetry": 0.76}, "F1": {"Vzz_1e21_V_per_m2": 14.0, "asymmetry": 0.14, "Vzz_axis": "towards a neighbouring Si"}, "F2": {"Vzz_1e21_V_per_m2": 11.8, "asymmetry": 0.24, "Vzz_axis": "towards a neighbouring Si"}, "F3": {"Vzz_1e21_V_per_m2": 11.9, "asymmetry": 0.38, "Vzz_axis": "towards a neighbouring Si"}}}, "ground_state": {"method": "r²SCAN", "program": "dft", "energy_above_hull_meV_per_atom": 0, "magnetic_order": "none"}, "notes_on_the_results": {"notes": ["By Löwdin's projections, F1's p orbital along the axis of Vzz holds 1.75 electrons, and the two across it 1.94 each on average; F2's p orbital along the axis of Vzz holds 1.79 electrons, and the two across it 1.93 each on average; F3's p orbital along the axis of Vzz holds 1.77 electrons, and the two across it 1.93 each on average. These counts move charge from anions to cations, so they compare only between sites with like neighbours, and to about 0.03 electron. In our tests an imbalance of under 0.2 electron followed the gradient poorly."]}, "run_times": {"this_property": ["r²SCAN single point with electric field gradients (16 atoms, 200 k-points): 5 s on 16 vCPUs (AMD EPYC).", "r²SCAN single point (16 atoms, 200 k-points): 8 s on 16 vCPUs (AMD EPYC).", "Together these used 3.5 vCPU-minutes."]}}